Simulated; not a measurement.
{"material": "R3m GeTe(11-20) on P-4m2 AlInAs₂(001) [zincblende (100)]", "family": "junctions of semiconductors and insulators", "design": {"substrate": "AlInAs2", "film": "GeTe", "fit": 1}, "method": "One abrupt interface between two stoichiometric slabs in vacuum, at 0 K, with the film strained to the substrate. Indices are on the axes of each space group's standard setting. Each crystal was relaxed beforehand in r²SCAN+rVV10 in VASP. The learned potential PET-MAD ranked its faces and endings, and with D3 chose the arrangement, and but for magnetic metals and some other magnets set the film's thinning and inner displacements and each slab's far face, which DFT holds as they are. r²SCAN+rVV10 in our DFT code (PAW, 480 eV, dipole correction) relaxed up to 6 Å on each side of the interface, and the same atoms of each slab alone, for up to three pairs of endings. The values are those of the pair with the highest work of separation less the cost of its two cuts, which is the potential's less what the bare slabs gain in DFT. Band edges are those of the unstrained bulk crystals in HSE06, plus any spin–orbit shift, lined up by the atoms' potentials in each slab's middle, and followed to the interface along any field there. The spin–orbit shifts of GeTe are HSE06's own, on that build. They're how far the whole zone's edges move, against the mean potential, when the coupling is turned on. The spin–orbit shifts of AlInAs₂ are from r²SCAN in VASP.", "check_against_measurements": {"summary": "The valence offsets were compared with published measurements on 103 pairs, whatever face was measured, and the conduction offsets on 40, many of them derived from measured gaps. They were 0.91 and 0.93 eV off (root mean square). Half of the valence offsets were within 0.38 eV, but 19 missed by over 1 eV, and the worst by 3.9 eV. Sorted afterwards, those with a face that is said to be made neutral by a partly filled plane, or with a warning of a field, did no better than predicting no change, and those with a gap of over 6 eV were about 1.2 eV off. The work and the dipole are unchecked. About a fifth of the library was added after this comparison: most of its magnets, ordered alloys and semimetals, every crystal of over 24 atoms, and those with Pr, Nd or a noble gas.", "properties": {"valence offset": {"bar": "missed, with a mean error in a change of 0.92 eV, against a bar of 0.35 and 1.76 for predicting no change", "least_change_taken_as_resolved": "0.95 eV"}, "conduction offset": {"bar": "missed, with a mean error in a change of 0.70 eV, against a bar of 0.35 and 1.42 for predicting no change", "least_change_taken_as_resolved": "0.95 eV"}}}, "known_limit": "Our DFT code often warns that a k-mesh, which is shifted off Γ, lacks the crystal's symmetry. For 107 bulk crystals with that warning, the HSE06 gaps were within 0.1 eV of VASP's. Its effect on the slabs is untested.", "warnings": ["Under this face, AlInAs₂'s ordered cell has planes with unlike shares of In and Al, where a random alloy's are alike. So its bare levels and the values belong to this ordering and ending, and needn't be the alloy's.", "AlInAs₂ is a small ordered cell, which stands for a crystal whose mixed atoms are usually disordered. Its gap and band edges may differ from a random one's by a few tenths of an eV.", "Nothing tests how far the two crystals would react in time, or whether this interface could be grown. Other faces, endings or oxygen contents can give very different values."], "caution": "Some of these results are doubtful; see the notes after them.", "substrate": {"formula": "AlInAs2", "space_group": "P-4m2", "lattice_lengths_A": [4.14, 4.14, 5.898], "face": "(001)", "cells_in_the_ending": 2, "outer_planes_before_relaxing": "In, As₂ at 1.6 Å, Al₂ at 2.9 Å", "on_the_relaxed_bare_face": "each element's outermost atom lies at a depth of 0.0 Å for In, 0.3 Å for As and 1.7 Å for Al", "hse06_gap_eV": 1.4, "r2scan_rvv10_gap_without_spin_orbit_coupling_eV": 1.22, "spin_orbit_coupling_included": true, "bare_ionisation_energy_eV": 4.9, "bare_electron_affinity_eV": 3.5}, "film": {"formula": "GeTe", "space_group": "R3m", "lattice_lengths_A": [4.177, 4.177, 10.751], "face": "(11-20)", "cells_in_the_ending": 1, "outer_planes_before_relaxing": "GeTe, GeTe at 2.1 Å", "on_the_relaxed_bare_face": "each element's outermost atom lies at a depth of 0.0 Å for Te and 0.3 Å for Ge", "note": "The lattice lengths are the unstrained crystal's, and the bare levels the strained film's.", "hse06_gap_eV": 0.6, "r2scan_rvv10_gap_without_spin_orbit_coupling_eV": 0.55, "spin_orbit_coupling_included": true, "bare_ionisation_energy_eV": 4.64, "bare_electron_affinity_eV": 4.04}, "fit": "4 cells of GeTe(11-20) on 6 of AlInAs₂(001), with [2-201] along [110], in 102.8 Å² and 184 atoms; the film is strained by +2.8% and −3.5% in the plane and −0.7% along its normal", "values": {"valence_offset_eV": 0.58, "conduction_offset_eV": -0.21, "work_of_separation_J_per_m2": 0.94, "shortest_distance_across_A": 2.46, "interface_dipole_eV": 0.32, "alignment": "straddling (type I), with the lower conduction edge in GeTe and the higher valence edge in GeTe"}, "standard_errors": {}, "definitions": {"valence_offset_eV": "The film's valence edge less the substrate's.", "conduction_offset_eV": "The film's conduction edge less the substrate's.", "work_of_separation_J_per_m2": "The energy to part the interface into two relaxed slabs, with the film still strained.", "shortest_distance_across_A": "The shortest distance between an atom of the substrate and one of the film.", "interface_dipole_eV": "How far joining raises the film's levels against the substrate's, from where a common vacuum level puts them."}, "search": ["the learned potential PET-MAD, with D3's dispersion, relaxed 32 placings, and has a work of separation of 0.93 J/m² for this one", "AlInAs₂(001) is made neutral by a partly filled outer plane, and ends, before relaxing and in 2 cells of its face, in In, As₂ at 1.6 Å, Al₂ at 2.9 Å", "GeTe ends, before relaxing and in one cell of its face, in GeTe, GeTe at 2.1 Å", "AlInAs₂'s indices are on its ordered cell's axes, and its (001) is the (100) face of its parent zincblende"], "other_endings": [], "bonding": "shortest distance across 2.46 Å (Ge–As, the film's atom first); contacts within 1.17 times their covalent radii and 0.7 Å of both atoms' shortest: Ge–As 3.9 per nm² at 2.46–2.49 Å, Ge–In 2.9 per nm² at 2.70–2.89 Å, Te–In 2.9 per nm² at 2.89–3.06 Å", "structure": {"cell_A": [[4.14, 4.14, 0.0], [-12.419, 12.419, 0.0], [0.0, 0.0, 60.48]], "symbols": "In As As Al Al As As In In As As Al Al As As In In As As Al Al As As In In As As Al Al As As In In As As Al Al As As In In As As Al Al As As In In As As Al Al As As In In As As Al Al As As In In As As Al Al As As In In As As Al Al As As In In As As Al Al As As In In As As Al Al As As In Ge Te Ge Te Ge Te Ge Te Ge Te Ge Te Ge Te Ge Te Ge Te Ge Te Ge Te Ge Te Ge Te Ge Te Ge Te Ge Te Ge Te Ge Te Ge Te Ge Te Ge Te Ge Te Ge Te Ge Te Ge Te Ge Te Ge Te Ge Te Ge Te Ge Te Ge Te Ge Te Ge Te Ge Te Ge Te Ge Te Ge Te Ge Te Ge Te Ge Te Ge Te Ge Te Ge Te Ge Te", "substrate_atoms": 96, "positions_from_the_learned_potential_A": [[-0.0, 0.01, 7.87], [0.0, 5.82, 8.07], [-0.0, 2.47, 8.07], [-10.35, 14.49, 9.5], [2.07, 6.21, 9.5], [2.09, 4.14, 10.87], [-2.09, 4.14, 10.87], [0.0, 0.0, 12.47], [-0.0, 4.14, 12.47], [0.0, 6.21, 14.07], [-0.0, 2.07, 14.07], [2.07, 2.07, 15.42], [-2.07, 2.07, 15.42], [2.07, 4.14, 16.77], [-2.07, 4.14, 16.77], [0.0, 0.0, 18.37], [-0.0, 4.14, 18.37], [0.0, 6.21, 19.97], [-0.0, 2.07, 19.97], [2.07, 2.07, 21.32], [-2.07, 2.07, 21.32], [2.07, 4.14, 22.67], [-2.07, 4.14, 22.67], [0.0, 0.0, 24.27], [-0.0, 4.14, 24.27], [0.03, 6.18, 25.87], [0.05, 2.1, 25.83], [2.08, 2.12, 27.19], [-2.0, 2.1, 27.14], [2.1, 4.24, 28.57], [-2.13, 4.15, 28.48], [-0.06, 4.8, 30.06], [-4.14, 4.15, 7.87], [-4.14, 9.96, 8.07], [-4.14, 6.61, 8.07], [-2.07, 6.21, 9.5], [-2.07, 10.35, 9.5], [-2.05, 8.28, 10.87], [-6.23, 8.28, 10.87], [-4.14, 4.14, 12.47], [-4.14, 8.28, 12.47], [-4.14, 10.35, 14.07], [-4.14, 6.21, 14.07], [-2.07, 6.21, 15.42], [-6.21, 6.21, 15.42], [-2.07, 8.28, 16.77], [-6.21, 8.28, 16.77], [-4.14, 4.14, 18.37], [-4.14, 8.28, 18.37], [-4.14, 10.35, 19.97], [-4.14, 6.21, 19.97], [-2.07, 6.21, 21.32], [-6.21, 6.21, 21.32], [-2.07, 8.28, 22.67], [-6.21, 8.28, 22.67], [-4.14, 4.14, 24.27], [-4.14, 8.28, 24.27], [-4.16, 10.34, 25.89], [-4.16, 6.21, 25.82], [-2.12, 6.23, 27.13], [-6.21, 6.31, 27.19], [-1.91, 8.27, 28.48], [-6.4, 8.24, 28.61], [-4.12, 8.01, 29.86], [-8.28, 8.29, 7.87], [-8.28, 14.1, 8.07], [-8.28, 10.75, 8.07], [-6.21, 10.35, 9.5], [-6.21, 14.49, 9.5], [-6.19, 12.42, 10.87], [-10.37, 12.42, 10.87], [-8.28, 8.28, 12.47], [-8.28, 12.42, 12.47], [-8.28, 14.49, 14.07], [-8.28, 10.35, 14.07], [-6.21, 10.35, 15.42], [-10.35, 10.35, 15.42], [-6.21, 12.42, 16.77], [-10.35, 12.42, 16.77], [-8.28, 8.28, 18.37], [-8.28, 12.42, 18.37], [-8.28, 14.49, 19.97], [-8.28, 10.35, 19.97], [-6.21, 10.35, 21.32], [-10.35, 10.35, 21.32], [-6.21, 12.42, 22.67], [-10.35, 12.42, 22.67], [-8.28, 8.28, 24.27], [-8.28, 12.42, 24.27], [-8.27, 14.49, 25.9], [-8.3, 10.35, 25.93], [-6.21, 10.35, 27.33], [-6.23, 14.32, 27.3], [-5.98, 12.35, 28.81], [-10.53, 12.47, 28.5], [-8.32, 12.51, 29.91], [1.77, 4.09, 52.27], [-0.49, 1.85, 52.61], [-1.86, 3.39, 50.74], [0.02, 5.53, 50.49], [1.91, 3.94, 48.29], [-0.46, 1.89, 48.41], [-1.7, 3.32, 46.34], [0.08, 5.49, 46.35], [1.93, 3.83, 44.26], [-0.44, 1.87, 44.27], [-1.7, 3.32, 42.19], [0.08, 5.49, 42.2], [1.93, 3.83, 40.11], [-0.44, 1.87, 40.12], [-1.7, 3.32, 38.04], [0.08, 5.49, 38.05], [1.75, 4.16, 35.65], [-0.44, 1.99, 35.89], [-1.72, 3.5, 33.89], [0.09, 5.55, 33.78], [-0.06, 0.24, 30.03], [0.04, 2.38, 31.65], [-7.54, 13.4, 52.27], [-9.8, 11.17, 52.61], [-11.18, 12.71, 50.74], [-9.29, 14.84, 50.49], [-7.4, 13.26, 48.29], [-9.77, 11.21, 48.41], [-11.01, 12.63, 46.34], [-9.23, 14.81, 46.35], [-7.39, 13.15, 44.26], [-9.75, 11.19, 44.27], [-11.01, 12.63, 42.19], [-9.23, 14.81, 42.2], [-7.39, 13.15, 40.11], [-9.75, 11.19, 40.12], [-11.01, 12.63, 38.04], [-9.23, 14.81, 38.05], [-7.43, 13.09, 35.96], [-9.67, 11.31, 36.03], [-10.78, 12.78, 33.92], [-8.99, 14.9, 33.91], [-8.03, 14.75, 31.4], [-9.61, 11.01, 32.06], [-4.44, 10.3, 52.27], [-6.7, 8.06, 52.61], [-8.07, 9.6, 50.74], [-6.19, 11.74, 50.49], [-4.3, 10.15, 48.29], [-6.67, 8.1, 48.41], [-7.91, 9.53, 46.34], [-6.13, 11.7, 46.35], [-4.28, 10.04, 44.26], [-6.65, 8.08, 44.27], [-7.91, 9.53, 42.19], [-6.13, 11.7, 42.2], [-4.28, 10.04, 40.11], [-6.65, 8.08, 40.12], [-7.91, 9.53, 38.04], [-6.13, 11.7, 38.05], [-4.53, 10.02, 35.91], [-6.61, 8.04, 36.11], [-8.13, 9.28, 34.09], [-6.14, 11.67, 33.94], [-4.65, 9.72, 31.95], [-6.91, 8.09, 32.03], [-1.33, 7.19, 52.27], [-3.59, 4.96, 52.61], [-4.97, 6.5, 50.74], [-3.08, 8.63, 50.49], [-1.19, 7.05, 48.29], [-3.56, 5.0, 48.41], [-4.8, 6.42, 46.34], [-3.02, 8.6, 46.35], [-1.18, 6.94, 44.26], [-3.54, 4.98, 44.27], [-4.8, 6.42, 42.19], [-3.02, 8.6, 42.2], [-1.18, 6.94, 40.11], [-3.54, 4.98, 40.12], [-4.8, 6.42, 38.04], [-3.02, 8.6, 38.05], [-1.17, 6.9, 35.92], [-3.58, 4.93, 35.94], [-5.34, 6.42, 33.68], [-3.16, 8.6, 33.91], [0.03, 7.68, 29.88], [-3.66, 5.55, 31.58]], "relaxed_positions_A": [[-0.0, 0.01, 7.87], [0.0, 5.82, 8.07], [-0.0, 2.47, 8.07], [-10.35, 14.49, 9.5], [2.07, 6.21, 9.5], [2.09, 4.14, 10.87], [-2.09, 4.14, 10.87], [0.0, 0.0, 12.47], [0.0, 4.14, 12.47], [0.0, 6.21, 14.07], [0.0, 2.07, 14.07], [2.07, 2.07, 15.42], [-2.07, 2.07, 15.42], [2.07, 4.14, 16.77], [-2.07, 4.14, 16.77], [0.0, 0.0, 18.37], [0.0, 4.14, 18.37], [0.0, 6.21, 19.97], [0.0, 2.07, 19.97], [2.07, 2.07, 21.32], [-2.07, 2.07, 21.32], [2.07, 4.14, 22.67], [-2.07, 4.14, 22.67], [0.0, 0.0, 24.27], [0.0, 4.14, 24.27], [0.01, 6.19, 25.87], [0.04, 2.1, 25.83], [2.08, 2.13, 27.19], [-2.01, 2.1, 27.13], [2.08, 4.25, 28.57], [-2.12, 4.15, 28.49], [-0.07, 4.8, 30.11], [-4.14, 4.15, 7.87], [-4.14, 9.96, 8.07], [-4.14, 6.61, 8.07], [-2.07, 6.21, 9.5], [-2.07, 10.35, 9.5], [-2.05, 8.28, 10.87], [-6.23, 8.28, 10.87], [-4.14, 4.14, 12.47], [-4.14, 8.28, 12.47], [-4.14, 10.35, 14.07], [-4.14, 6.21, 14.07], [-2.07, 6.21, 15.42], [-6.21, 6.21, 15.42], [-2.07, 8.28, 16.77], [-6.21, 8.28, 16.77], [-4.14, 4.14, 18.37], [-4.14, 8.28, 18.37], [-4.14, 10.35, 19.97], [-4.14, 6.21, 19.97], [-2.07, 6.21, 21.32], [-6.21, 6.21, 21.32], [-2.07, 8.28, 22.67], [-6.21, 8.28, 22.67], [-4.14, 4.14, 24.27], [-4.14, 8.28, 24.27], [-4.17, 10.34, 25.88], [-4.17, 6.21, 25.82], [-2.12, 6.22, 27.13], [-6.21, 6.33, 27.19], [-1.93, 8.28, 28.48], [-6.44, 8.24, 28.64], [-4.14, 8.05, 29.88], [-8.28, 8.29, 7.87], [-8.28, 14.1, 8.07], [-8.28, 10.75, 8.07], [-6.21, 10.35, 9.5], [-6.21, 14.49, 9.5], [-6.19, 12.42, 10.87], [-10.37, 12.42, 10.87], [-8.28, 8.28, 12.47], [-8.28, 12.42, 12.47], [-8.28, 14.49, 14.07], [-8.28, 10.35, 14.07], [-6.21, 10.35, 15.42], [-10.35, 10.35, 15.42], [-6.21, 12.42, 16.77], [-10.35, 12.42, 16.77], [-8.28, 8.28, 18.37], [-8.28, 12.42, 18.37], [-8.28, 14.49, 19.97], [-8.28, 10.35, 19.97], [-6.21, 10.35, 21.32], [-10.35, 10.35, 21.32], [-6.21, 12.42, 22.67], [-10.35, 12.42, 22.67], [-8.28, 8.28, 24.27], [-8.28, 12.42, 24.27], [-8.27, 14.49, 25.88], [-8.3, 10.36, 25.92], [-6.22, 10.34, 27.33], [-6.24, 14.3, 27.31], [-5.98, 12.35, 28.83], [-10.53, 12.47, 28.49], [-8.33, 12.52, 29.95], [1.84, 4.06, 52.28], [-0.42, 1.82, 52.62], [-1.79, 3.36, 50.75], [0.09, 5.5, 50.5], [1.98, 3.91, 48.3], [-0.39, 1.86, 48.42], [-1.62, 3.29, 46.35], [0.15, 5.47, 46.36], [2.0, 3.81, 44.27], [-0.36, 1.85, 44.28], [-1.62, 3.29, 42.2], [0.15, 5.47, 42.21], [2.0, 3.81, 40.12], [-0.36, 1.85, 40.13], [-1.62, 3.29, 38.05], [0.15, 5.47, 38.06], [1.83, 4.14, 35.69], [-0.38, 1.97, 35.91], [-1.72, 3.53, 34.02], [0.16, 5.53, 33.81], [-0.06, 0.29, 29.99], [0.02, 2.36, 31.66], [-7.47, 13.38, 52.28], [-9.73, 11.14, 52.62], [-11.11, 12.68, 50.75], [-9.22, 14.81, 50.5], [-7.33, 13.23, 48.3], [-9.7, 11.18, 48.42], [-10.94, 12.6, 46.35], [-9.16, 14.78, 46.36], [-7.32, 13.12, 44.27], [-9.68, 11.16, 44.28], [-10.94, 12.6, 42.2], [-9.16, 14.78, 42.21], [-7.32, 13.12, 40.12], [-9.68, 11.16, 40.13], [-10.94, 12.6, 38.05], [-9.16, 14.78, 38.06], [-7.37, 12.99, 35.99], [-9.57, 11.31, 36.01], [-10.74, 12.73, 33.91], [-8.94, 14.95, 33.88], [-8.06, 14.81, 31.36], [-9.63, 10.97, 32.04], [-4.37, 10.27, 52.28], [-6.63, 8.03, 52.62], [-8.0, 9.57, 50.75], [-6.12, 11.71, 50.5], [-4.23, 10.12, 48.3], [-6.6, 8.07, 48.42], [-7.83, 9.5, 46.35], [-6.06, 11.68, 46.36], [-4.21, 10.02, 44.27], [-6.57, 8.05, 44.28], [-7.83, 9.5, 42.2], [-6.06, 11.68, 42.21], [-4.21, 10.02, 40.12], [-6.57, 8.05, 40.13], [-7.83, 9.5, 38.05], [-6.06, 11.68, 38.06], [-4.44, 9.91, 35.93], [-6.6, 7.97, 36.11], [-8.09, 9.19, 34.1], [-6.12, 11.62, 33.92], [-4.7, 9.68, 32.02], [-6.94, 8.0, 32.03], [-1.26, 7.17, 52.28], [-3.52, 4.93, 52.62], [-4.9, 6.47, 50.75], [-3.01, 8.6, 50.5], [-1.12, 7.02, 48.3], [-3.49, 4.97, 48.42], [-4.73, 6.39, 46.35], [-2.95, 8.57, 46.36], [-1.11, 6.91, 44.27], [-3.47, 4.95, 44.28], [-4.73, 6.39, 42.2], [-2.95, 8.57, 42.21], [-1.11, 6.91, 40.12], [-3.47, 4.95, 40.13], [-4.73, 6.39, 38.05], [-2.95, 8.57, 38.06], [-1.1, 6.86, 35.96], [-3.52, 4.94, 35.91], [-5.29, 6.36, 33.67], [-3.17, 8.47, 33.9], [0.03, 7.68, 29.86], [-3.62, 5.54, 31.54]], "largest_force_eV_per_A": 0.031}, "notes_on_the_results": {"warnings": ["AlInAs₂'s bare levels, and so the dipole, are those of its partly filled plane, and may be far from a real surface's. So may the line-up, where the crystals hardly bond.", "The joined cell has next to no gap in r²SCAN, so the offsets depend on how the states there are filled.", "The joined cell has rearranged, moving an atom of Ge in GeTe by 2.8 Å, and another search could end elsewhere.", "The crystals have begun to react or mix, and the values include that. These atoms have lost at least half of their shortest bonds to their own crystal, and are bonded to the other: 2 Ge of GeTe (from Te to As).", "Alone, the slab of AlInAs₂ has rearranged, moving an atom of In by 1.2 Å. Its bare levels are that slab's, and the work is measured against it.", "The comparison with measurements had no search of the whole zone, and took every spin–orbit shift from r²SCAN, so it doesn't test how the edges of GeTe are found here."]}, "run_times": ["structure search with the learned potential PET-MAD and D3 (184 atoms): 663 s on 16 vCPUs (AMD EPYC).", "r²SCAN+rVV10 potentials and edges of a bulk crystal in our DFT code, 2 runs (2 to 4 atoms): 4 to 11 s each on 16 vCPUs (AMD EPYC).", "HSE06 band edges of a bulk crystal in our DFT code, 2 runs (2 to 4 atoms): 7 to 11 s each on 16 vCPUs (AMD EPYC).", "r²SCAN+rVV10 relaxation of a slab in our DFT code, 3 runs (88 to 184 atoms): 156 to 2,418 s each on 16 vCPUs (AMD EPYC).", "r²SCAN+rVV10 single point of a slab in our DFT code, 3 runs (88 to 184 atoms): 59 to 547 s each on 16 vCPUs (AMD EPYC, Intel Xeon).", "HSE06 band edges of AlInAs₂, at listed points and over the zone, in our DFT code (4 atoms): 10 s on 16 vCPUs (AMD EPYC).", "HSE06 band edges of GeTe, at listed points and over the zone, in our DFT code (2 atoms): 11 s on 16 vCPUs (AMD EPYC).", "HSE06 band edges of GeTe over the zone, without and with spin–orbit coupling, each started from r²SCAN, in our DFT code (2 atoms): 110 s on 16 vCPUs (Intel Xeon)."]}